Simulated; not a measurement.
{"formula": "Tl2Cu2TiTe4", "space_group": "C222", "property": "Bader charges", "method": {"name": "r²SCAN+rVV10, with Bader's analysis of the density", "program": "our DFT code", "known_error": "In our tests on over 100 crystals, our DFT code's and VASP's mean charges of an element differed by 0.01 e in the median, and by about 0.3 e at most, in perchlorates, where our DFT code's match a calculation with all the electrons."}, "notes": ["A Bader charge is not an oxidation state: in a salt it's usually smaller, and in an alloy it also counts how the atoms share the space.", "Our own script averages the atoms' charges, and gives any maximum of the density on a bond between two like atoms of a non-metal or metalloid to those atoms.", "The values leave out spin–orbit coupling.", "The remaining notes are on the crystal's structure and ground state.", "r²SCAN+rVV10 puts Cu's and Ag's filled d levels too high, so such a compound's gap is typically 0.6 to 1.1 eV too narrow, and can close.", "With spin–orbit coupling a gap in r²SCAN+rVV10 is usually too narrow, so it needn't be nearer the real one than the gap without."], "structure": {"cell": {"a": 5.956, "b": 14.275, "c": 5.955}, "sites": [["Tl", "4k", 0.25, 0.25, 0.2319], ["Cu", "2a", 0, 0, 0], ["Cu", "2c", 0.5, 0, 0.5], ["Ti", "2b", 0, 0.5, 0], ["Te", "8l", 0.2476, 0.1064, 0.747]], "relaxed_in": "r²SCAN+rVV10", "starting_structure": "a guess, made by putting other elements into another crystal's structure, and relaxing or resizing it with learned potentials"}, "values": {"mean_charges_e": {"Tl": 0.52, "Cu": 0.13, "Ti": 1.44, "Te": -0.69}, "mean_basin_volumes_Å3": {"Tl": 30.9, "Cu": 16.1, "Ti": 11.6, "Te": 36.9}}, "ground_state": {"method": "r²SCAN+rVV10", "program": "our DFT code", "energy_above_hull_meV_per_atom": 0, "magnetic_order": "none"}, "run_times": {"this_property": ["Our DFT code, r²SCAN+rVV10 single point with Bader charges (9 atoms, 160 k-points): 94 s on 4 vCPUs (Intel Xeon)."]}}